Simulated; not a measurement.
{"property": "local vibrational modes of a defect", "host": "orthorhombic Si₂N₂O", "formula": "Si2N2O", "defect": "C on a site of N", "symbol": "C_N", "charge": "-1", "space_group_of_the_host": "Cmc2_1", "series": ["Local modes of an atom on a site of N in orthorhombic Si₂N₂O", "Local modes of C_N in orthorhombic Si₂N₂O, by charge", "Local modes of C_N(-1) across hosts"], "method": "Every value is calculated by DFT, and not measured, in the plane-wave PAW program VASP 6.6.1, and is in the meta-GGA r²SCAN unless it's under another method's name. The cell has 80 sites, on the lattice of r²SCAN in our DFT code, with one mean-value k-point, a cutoff of 500 eV and the PAW files C_GW_new, N_GW_new, O_GW_new and Si. Its charge has a uniform background, and its forces no correction for that. Each run began with a rough one in PBEsol, from neutral atoms, whose mismatch in charge can set off a BRMIX warning there. The form and spin that it starts from were the lowest at this charge in HSE06, in a search of many sites, shapes and spins in our DFT code, on an earlier build, in which this charge is stable for some Fermi levels. That leaves out states whose carrier spreads into the host's bands. Such a search misses a lower form in about 4% of cases. r²SCAN relaxed that start, and moved the light atom (C#1) by ±0.02 Å along three axes. The other force constants began as the perfect supercell's in r²SCAN, with guessed springs for new bonds. Those that a local mode needs were then calculated, by further moves along it, until at least 95% of it lay along calculated moves. That analysis is by our own code. To compare methods, the screened hybrid HSE06 and the GGAs PBEsol and RPBE were each set to relax the defect in that cell, and to move one light atom there along its stiffest axis. All keep that one lattice. Each method's own would change its values. There is no dispersion term, spin–orbit coupling, temperature or zero-point expansion of the lattice.", "lab_check": "For modes of heavier atoms, r²SCAN passed a check against 45 measured lines in semiconductors, with none in an oxide. It found no mode for one. Its harmonic values of the rest were 2.0% off on average and 9% at worst, and its changes between defects in one host were 8% off, with the right sign in 269 of the 270 that were over 3%. HSE06 was about 2% off, and PBEsol and RPBE 3 to 4% too low. Over both H and heavier atoms, 45 isotope shifts were 4.6% off. Most of the measured lines were read in abstracts, reviews and tables, and no mode in a gap of the host's bands was among them.", "known_error": "In 95 defects in oxides, nitrides and other crystals with wide gaps, a cell of about twice this size changed local modes by 0.5% on average and 2.6% at most, but for one that relaxed otherwise. A 2×2×2 k-mesh changed those of about 120 defects by 0.2% on average and 3% at most. Harder PAW files at 950 eV changed 115 defects' modes by 0.5% on average and 7% at most. Moving every atom changed three defects' by at most 0.2%. A mode near a band's edge can count as local in one cell and not in another, and one can be missed if it's weakly localised, above all in a gap, or if it lies mostly on a displaced neighbour. Under 1,000 cm⁻¹ HSE06's values, which come from its forces, are now and then rough. ", "definitions": "A local mode here lies outside the perfect crystal's phonon bands (over 1% above their top, or in a gap and 2.5% clear of them), and has at least 30% of its kinetic energy on the light atoms and their neighbours. The defect's other atoms may have modes of their own, which are given apart, and only where they were calculated and lie over 2% above the bands. The point group is that of the atoms within about 3 Å of the defect, to 0.05 Å. Modes that it makes degenerate are given as one, at their mean, since the cell's shape and its k-points can split them, and can lower the point group too. Wavenumbers are harmonic unless they're called anharmonic, and are for each element's commonest isotope. Whether a mode shows in infrared absorption or Raman scattering isn't calculated. A light atom's force constants and own wavenumbers are with every other atom held, along its three principal axes, and aren't lines of a spectrum. Its quartiles are those of the wavenumbers among which its kinetic energy along that axis is shared once all atoms move. Inside the host's bands these are rough, since they rest mostly on the perfect crystal's force constants, and are no sharp lines. A small v is a vacancy.", "structure_in_r²SCAN": {"shape": "One C lies on a 3-fold site of N, with 3 Si at 1.74 Å.", "point_group": "C1", "atoms_Å": {"C#1": "0.000 0.000 0.000", "Si#2": "0.262 -0.113 1.712", "Si#3": "-1.049 -1.187 -0.716", "Si#4": "0.263 1.560 -0.725"}, "largest_force_left_eV/Å": 0.005}, "electrons_in_r²SCAN": {"net_spin_μB": 0, "least_gap_within_one_spin_at_the_k_point_eV": 4.62, "energies_of_other_net_spins_above_it_unrelaxed_eV": {"2 μB": 5.01}}, "top_of_the_host's_phonon_bands_in_r²SCAN": "1209 cm⁻¹, from the force constants of a perfect cell of 160 sites. Those lack the long-range field of the longest longitudinal optical waves, which may lie higher, or in a gap. Without that field a gap among the optical bands can also close, and a mode in it then isn't listed.", "local_modes": "In r²SCAN none was found about C#1, whose motion is shared among the host's own modes, or only weakly localised.", "light_atoms_in_r²SCAN": [{"atom": "C#1", "neighbours_Å": {"Si#2": 1.736, "Si#3": 1.738, "Si#4": 1.741}, "principal_axes": [{"axis": "0.47 0.86 0.19", "force_constant_eV/Å²": 47.4, "own_wavenumber_cm⁻¹": 1037, "quartiles_cm⁻¹": [1050, 1140, 1140]}, {"axis": "-0.17 0.29 -0.94", "force_constant_eV/Å²": 44.4, "own_wavenumber_cm⁻¹": 1003, "quartiles_cm⁻¹": [1020, 1090, 1130]}, {"axis": "0.87 -0.41 -0.28", "force_constant_eV/Å²": 7.52, "own_wavenumber_cm⁻¹": 413, "quartiles_cm⁻¹": [300, 410, 430]}]}], "own_wavenumber_of_C#1_along_its_stiffest_axis": {"by_method_cm⁻¹": {"r²SCAN": 1037, "HSE06": 1045, "PBEsol": 1011, "RPBE": 1005}, "methods'_range_as_%_of_their_mean": 3.8}, "bonds_by_method_Å": {"mean from C#1 to Si#2, Si#3 and Si#4": {"r²SCAN": 1.738, "HSE06": 1.738, "PBEsol": 1.745, "RPBE": 1.748}}, "host_crystal": {"primitive_cell_Å": ["0.0000 0.0000 4.8559", "4.4423 2.7505 0.0000", "-4.4423 2.7505 0.0000"], "supercell_matrices": {"80 sites": [[0, 2, 0], [1, -1, -2], [-2, 1, 0]]}}, "run_times": ["r²SCAN relaxation, force constants and local modes, in VASP, in the small cell (80 atoms): 593 s on 16 vCPUs (Intel Xeon).", "HSE06 relaxation and displacements, in VASP, in the small cell (80 atoms): 656 s on 32 vCPUs (AMD EPYC).", "PBEsol relaxation and displacements, in VASP, in the small cell (80 atoms): 318 s on 16 vCPUs (AMD EPYC).", "RPBE relaxation and displacements, in VASP, in the small cell (80 atoms): 337 s on 16 vCPUs (AMD EPYC).", "r²SCAN single point at another spin, in VASP, in the small cell (80 atoms): 104 s on 16 vCPUs (AMD EPYC)."]}